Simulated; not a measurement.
{"series": "Substitutional Y at the 1/2⟨110⟩ 60° dislocation in fcc elements", "what_changes": "the host", "about": "These values are gathered from the members' own records, and the series may have further members that aren't given here. A pair of members is compared in the methods that have both. The methods disagree on it if two put it in opposite orders, each by more than any stated margin, and it's otherwise too close to tell if one is within that margin. Signs are counted likewise. A percentage is null where the mean size is within the margin. Agreement between methods doesn't show that they're right.", "quantities": [{"quantity": "the binding energy at the best place found, in eV (positive for attraction)", "methods_and_checks": ["Plane-wave PAW DFT, on periodic arrays of dislocations 1 to 4 nm apart. PBEsol relaxed the structures, or RPBE those of Fe, Co and Ni, and the other methods are single points. This kind of calculation narrowly missed its check against measurements. r²SCAN gave 9 of 13 bindings within a factor of 1.5 (median error 18%), while H in Al, N in Fe, O in Ta and Ag in Al were 36 to 70% too weak. Differences between like cases had 13 of 16 signs right, but a median error of 53%, where 50% was allowed. That covers only the hosts Al, Fe, Ni, Cu, Ag, Ta and W."], "members": [{"member": "Al", "PBEsol": 0.7}, {"member": "Cu"}, {"member": "Rh"}, {"member": "Ir"}, {"member": "Pt", "PBEsol": 0.8}, {"member": "Au"}]}]}